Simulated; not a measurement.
{"material": "R-3m CdCN₂(11-20) on Pmc2₁ AlInN₂(100) [wurtzite (11-20)]", "family": "junctions of semiconductors and insulators", "design": {"substrate": "AlInN2", "film": "CdCN2", "fit": 1}, "method": "One abrupt interface between two stoichiometric slabs in vacuum, at 0 K, with the film strained to the substrate. Indices are on the axes of each space group's standard setting. Each crystal was relaxed beforehand in r²SCAN+rVV10 in VASP. The learned potential PET-MAD ranked its faces and endings, and with D3 chose the arrangement, and but for magnetic metals and some other magnets set the film's thinning and inner displacements and each slab's far face, which DFT holds as they are. r²SCAN+rVV10 in our DFT code (PAW, 480 eV, dipole correction) relaxed up to 6 Å on each side of the interface, and the same atoms of each slab alone, for up to three pairs of endings. The values are those of the pair with the highest work of separation less the cost of its two cuts, which is the potential's less what the bare slabs gain in DFT. Band edges are those of the unstrained bulk crystals in HSE06, plus any spin–orbit shift from r²SCAN in VASP, lined up by the atoms' potentials in each slab's middle, and followed to the interface along any field there.", "check_against_measurements": {"summary": "The valence offsets were compared with published measurements on 103 pairs, whatever face was measured, and the conduction offsets on 40, many of them derived from measured gaps. They were 0.91 and 0.93 eV off (root mean square). Half of the valence offsets were within 0.38 eV, but 19 missed by over 1 eV, and the worst by 3.9 eV. Sorted afterwards, those with a face that is said to be made neutral by a partly filled plane, or with a warning of a field, did no better than predicting no change, and those with a gap of over 6 eV were about 1.2 eV off. The work and the dipole are unchecked. About a fifth of the library was added after this comparison: most of its magnets, ordered alloys and semimetals, every crystal of over 24 atoms, and those with Pr, Nd or a noble gas.", "properties": {"valence offset": {"bar": "missed, with a mean error in a change of 0.92 eV, against a bar of 0.35 and 1.76 for predicting no change", "least_change_taken_as_resolved": "0.95 eV"}, "conduction offset": {"bar": "missed, with a mean error in a change of 0.70 eV, against a bar of 0.35 and 1.42 for predicting no change", "least_change_taken_as_resolved": "0.95 eV"}}}, "known_limit": "Our DFT code often warns that a k-mesh, which is shifted off Γ, lacks the crystal's symmetry. For 107 bulk crystals with that warning, the HSE06 gaps were within 0.1 eV of VASP's. Its effect on the slabs is untested.", "warnings": ["Under this face, AlInN₂'s ordered cell has planes with unlike shares of In and Al, where a random alloy's are alike. So its bare levels and the values belong to this ordering and ending, and needn't be the alloy's.", "AlInN₂ is a small ordered cell, which stands for a crystal whose mixed atoms are usually disordered. Its gap and band edges may differ from a random one's by a few tenths of an eV.", "Nothing tests how far the two crystals would react in time, or whether this interface could be grown. Other faces, endings or oxygen contents can give very different values."], "substrate": {"formula": "AlInN2", "space_group": "Pmc2_1", "lattice_lengths_A": [3.288, 5.762, 5.368], "face": "(100)", "cells_in_the_ending": 1, "outer_planes_before_relaxing": "Al₂N₂, In₂N₂ at 1.6 Å", "on_the_relaxed_bare_face": "each element's outermost atom lies at a depth of 0.0 Å for N, 0.3 Å for Al and 1.6 Å for In", "hse06_gap_eV": 2.51, "r2scan_rvv10_gap_without_spin_orbit_coupling_eV": 1.75, "spin_orbit_coupling_included": true, "bare_ionisation_energy_eV": 6.79, "bare_electron_affinity_eV": 4.27}, "film": {"formula": "CdCN2", "space_group": "R-3m", "lattice_lengths_A": [3.533, 3.533, 14.586], "face": "(11-20)", "cells_in_the_ending": 1, "outer_planes_before_relaxing": "CdCN₂, CdCN₂ at 1.8 Å", "on_the_relaxed_bare_face": "each element's outermost atom lies at a depth of 0.0 Å for C, 0.0 Å for N and 0.1 Å for Cd", "note": "The lattice lengths are the unstrained crystal's, and the bare levels the strained film's.", "hse06_gap_eV": 3.6, "r2scan_rvv10_gap_without_spin_orbit_coupling_eV": 2.73, "spin_orbit_coupling_included": true, "bare_ionisation_energy_eV": 5.52, "bare_electron_affinity_eV": 1.92}, "fit": "2 cells of CdCN₂(11-20) on 2 of AlInN₂(100), with [1-10-1] along [001], in 61.9 Å² and 184 atoms; the film is strained by +4.4% and −0.4% in the plane and −1.6% along its normal", "values": {"valence_offset_eV": -0.79, "conduction_offset_eV": 0.29, "work_of_separation_J_per_m2": 1.52, "shortest_distance_across_A": 2.05, "interface_dipole_eV": -2.06, "alignment": "straddling (type I), with the lower conduction edge in AlInN₂ and the higher valence edge in AlInN₂"}, "standard_errors": {}, "definitions": {"valence_offset_eV": "The film's valence edge less the substrate's.", "conduction_offset_eV": "The film's conduction edge less the substrate's.", "work_of_separation_J_per_m2": "The energy to part the interface into two relaxed slabs, with the film still strained.", "shortest_distance_across_A": "The shortest distance between an atom of the substrate and one of the film.", "interface_dipole_eV": "How far joining raises the film's levels against the substrate's, from where a common vacuum level puts them."}, "search": ["the learned potential PET-MAD, with D3's dispersion, relaxed 32 placings of 2 pairs of endings, and has a work of separation of 1.53 J/m² for this one", "AlInN₂ ends, before relaxing and in one cell of its face, in Al₂N₂, In₂N₂ at 1.6 Å", "CdCN₂ ends, before relaxing and in one cell of its face, in CdCN₂, CdCN₂ at 1.8 Å", "AlInN₂'s indices are on its ordered cell's axes, and its (100) is the (11-20) face of its parent wurtzite"], "other_endings": ["in the same DFT with AlInN₂ ending in In₂N₂, Al₂N₂ at 1.6 Å, which ranks 0.36 J/m² behind: valence offset −0.58 eV, conduction offset +0.50 eV, dipole −0.78 eV and work of separation 1.16 J/m², with a bare ionisation energy of 5.71 eV for AlInN₂ and Cd–N nearest across (its joined cell's furthest atom, of N, moved 0.99 Å)"], "bonding": "shortest distance across 2.05 Å (N–Al, the film's atom first); contacts within 1.17 times their covalent radii and 0.7 Å of both atoms' shortest: N–Al 6.5 per nm² at 2.05–2.08 Å, Cd–N 3.2 per nm² at 2.10–2.17 Å, Cd–Al 3.2 per nm² at 2.59–2.64 Å", "structure": {"cell_A": [[5.368, 0.0, 0.0], [0.0, 11.524, 0.0], [0.0, 0.0, 50.4]], "symbols": "In In N N Al Al N N In In N N Al Al N N In In N N Al Al N N In In N N Al Al N N In In N N Al Al N N In In N N Al Al N N In In N N Al Al N N In In N N Al Al N N In In N N Al Al N N In In N N Al Al N N In In N N Al Al N N In In N N Al Al N N Cd C N N Cd C N N Cd C N N Cd C N N Cd C N N Cd C N N Cd C N N Cd C N N Cd C N N Cd C N N Cd C N N Cd C N N Cd C N N Cd C N N Cd C N N Cd C N N Cd C N N Cd C N N Cd C N N Cd C N N Cd C N N Cd C N N", "substrate_atoms": 96, "positions_from_the_learned_potential_A": [[0.07, 4.85, 6.79], [2.76, 0.91, 6.8], [2.13, 4.69, 6.76], [4.81, 1.07, 6.75], [2.67, 3.81, 8.32], [5.36, 1.95, 8.32], [4.55, 3.65, 8.3], [1.87, 2.11, 8.3], [5.36, 4.75, 9.98], [2.67, 1.01, 9.98], [2.18, 4.67, 9.98], [4.86, 1.1, 9.98], [2.7, 3.81, 11.62], [0.01, 1.96, 11.62], [4.57, 3.65, 11.62], [1.89, 2.11, 11.62], [0.0, 4.75, 13.26], [2.69, 1.01, 13.26], [2.19, 4.67, 13.26], [4.87, 1.09, 13.26], [2.7, 3.81, 14.9], [0.01, 1.96, 14.9], [4.57, 3.65, 14.9], [1.89, 2.11, 14.9], [0.0, 4.75, 16.55], [2.69, 1.01, 16.55], [2.19, 4.67, 16.55], [4.87, 1.09, 16.55], [2.7, 3.81, 18.19], [0.01, 1.96, 18.19], [4.57, 3.65, 18.19], [1.89, 2.11, 18.19], [0.0, 4.75, 19.84], [2.69, 1.01, 19.84], [2.19, 4.67, 19.84], [4.87, 1.09, 19.84], [2.72, 3.83, 21.48], [0.03, 1.95, 21.44], [4.6, 3.67, 21.51], [1.91, 2.13, 21.47], [0.05, 4.73, 23.21], [2.69, 1.06, 23.16], [2.22, 4.74, 23.1], [4.84, 0.99, 22.99], [2.74, 3.77, 24.64], [0.1, 1.85, 24.5], [4.57, 3.46, 24.73], [1.85, 2.21, 24.71], [0.07, 10.61, 6.79], [2.76, 6.68, 6.8], [2.13, 10.46, 6.76], [4.81, 6.83, 6.75], [2.67, 9.58, 8.32], [5.36, 7.71, 8.32], [4.55, 9.42, 8.3], [1.87, 7.87, 8.3], [5.36, 10.52, 9.98], [2.67, 6.77, 9.98], [2.18, 10.43, 9.98], [4.86, 6.86, 9.98], [2.7, 9.57, 11.62], [0.01, 7.72, 11.62], [4.57, 9.41, 11.62], [1.89, 7.87, 11.62], [0.0, 10.51, 13.26], [2.69, 6.78, 13.26], [2.19, 10.43, 13.26], [4.87, 6.86, 13.26], [2.7, 9.57, 14.9], [0.01, 7.72, 14.9], [4.57, 9.41, 14.9], [1.89, 7.87, 14.9], [0.0, 10.51, 16.55], [2.69, 6.78, 16.55], [2.19, 10.43, 16.55], [4.87, 6.86, 16.55], [2.7, 9.57, 18.19], [0.01, 7.72, 18.19], [4.57, 9.41, 18.19], [1.89, 7.87, 18.19], [0.0, 10.51, 19.84], [2.69, 6.78, 19.84], [2.19, 10.43, 19.84], [4.87, 6.86, 19.84], [2.69, 9.57, 21.44], [0.01, 7.7, 21.48], [4.57, 9.4, 21.47], [1.9, 7.85, 21.51], [5.3, 10.43, 23.2], [2.68, 6.83, 23.23], [2.1, 10.52, 22.98], [4.87, 6.81, 23.11], [2.62, 9.68, 24.53], [5.32, 7.75, 24.7], [4.38, 9.32, 24.77], [1.77, 8.02, 24.81], [5.2, 2.91, 43.43], [1.18, 0.03, 43.64], [2.18, 10.84, 43.65], [0.18, 0.74, 43.62], [3.85, 0.03, 42.08], [2.51, 2.91, 41.89], [3.59, 2.33, 41.88], [4.11, 9.25, 41.86], [5.19, 2.91, 40.17], [1.16, 0.03, 40.21], [2.29, 11.08, 40.23], [0.03, 0.51, 40.21], [3.84, 0.03, 38.49], [2.5, 2.91, 38.49], [3.66, 2.5, 38.49], [4.02, 9.09, 38.48], [5.18, 2.91, 36.75], [1.16, 0.03, 36.75], [2.32, 11.15, 36.75], [5.36, 0.44, 36.74], [3.84, 0.03, 35.01], [2.5, 2.91, 35.01], [3.66, 2.5, 35.01], [4.02, 9.09, 35.01], [5.18, 2.91, 33.27], [1.16, 0.03, 33.27], [2.32, 11.15, 33.27], [5.36, 0.44, 33.27], [3.84, 0.03, 31.53], [2.5, 2.91, 31.53], [3.66, 2.5, 31.53], [4.02, 9.09, 31.53], [5.17, 2.82, 29.89], [1.16, 0.03, 29.71], [2.32, 11.13, 29.67], [0.01, 0.46, 29.74], [3.77, 0.01, 27.78], [2.45, 2.89, 28.15], [3.56, 2.39, 28.12], [4.2, 9.2, 28.19], [5.18, 3.26, 26.74], [1.01, 11.47, 26.14], [2.04, 10.8, 26.1], [5.35, 0.63, 26.14], [2.51, 8.67, 43.43], [3.86, 5.79, 43.64], [4.86, 5.07, 43.65], [2.86, 6.51, 43.62], [1.17, 5.79, 42.08], [5.19, 8.67, 41.89], [0.91, 8.1, 41.88], [1.43, 3.49, 41.86], [2.5, 8.67, 40.17], [3.85, 5.79, 40.21], [4.98, 5.32, 40.23], [2.71, 6.27, 40.21], [1.16, 5.79, 38.49], [5.18, 8.68, 38.49], [0.97, 8.27, 38.49], [1.34, 3.33, 38.48], [2.5, 8.68, 36.75], [3.84, 5.8, 36.75], [5.0, 5.38, 36.75], [2.68, 6.21, 36.74], [1.16, 5.79, 35.01], [5.18, 8.68, 35.01], [0.97, 8.27, 35.01], [1.34, 3.33, 35.01], [2.5, 8.68, 33.27], [3.84, 5.8, 33.27], [5.0, 5.38, 33.27], [2.68, 6.21, 33.27], [1.16, 5.79, 31.53], [5.18, 8.68, 31.53], [0.97, 8.27, 31.53], [1.34, 3.33, 31.53], [2.52, 8.75, 29.88], [3.85, 5.79, 29.72], [4.99, 5.33, 29.71], [2.71, 6.25, 29.74], [1.16, 5.81, 28.02], [5.32, 8.69, 28.17], [1.05, 8.15, 28.19], [1.33, 3.41, 28.27], [2.83, 8.3, 26.7], [3.68, 5.8, 26.16], [4.68, 6.53, 26.18], [2.67, 5.1, 26.16]], "relaxed_positions_A": [[0.07, 4.85, 6.79], [2.76, 0.91, 6.8], [2.13, 4.69, 6.76], [4.81, 1.07, 6.75], [2.67, 3.81, 8.32], [5.36, 1.95, 8.32], [4.55, 3.65, 8.3], [1.87, 2.11, 8.3], [5.36, 4.75, 9.98], [2.67, 1.01, 9.98], [2.18, 4.67, 9.98], [4.86, 1.1, 9.98], [2.7, 3.81, 11.62], [0.01, 1.96, 11.62], [4.57, 3.65, 11.62], [1.89, 2.11, 11.62], [0.0, 4.75, 13.26], [2.69, 1.01, 13.26], [2.19, 4.67, 13.26], [4.87, 1.09, 13.26], [2.7, 3.81, 14.9], [0.01, 1.96, 14.9], [4.57, 3.65, 14.9], [1.89, 2.11, 14.9], [0.0, 4.75, 16.55], [2.69, 1.01, 16.55], [2.19, 4.67, 16.55], [4.87, 1.09, 16.55], [2.7, 3.81, 18.19], [0.01, 1.96, 18.19], [4.57, 3.65, 18.19], [1.89, 2.11, 18.19], [0.0, 4.75, 19.84], [2.69, 1.01, 19.84], [2.19, 4.67, 19.84], [4.87, 1.09, 19.84], [2.72, 3.83, 21.47], [0.03, 1.95, 21.44], [4.6, 3.66, 21.52], [1.91, 2.13, 21.48], [0.05, 4.73, 23.2], [2.69, 1.07, 23.18], [2.23, 4.73, 23.11], [4.85, 1.0, 23.0], [2.75, 3.77, 24.65], [0.1, 1.85, 24.49], [4.58, 3.47, 24.76], [1.85, 2.21, 24.75], [0.07, 10.61, 6.79], [2.76, 6.68, 6.8], [2.13, 10.46, 6.76], [4.81, 6.83, 6.75], [2.67, 9.58, 8.32], [5.36, 7.71, 8.32], [4.55, 9.42, 8.3], [1.87, 7.87, 8.3], [5.36, 10.52, 9.98], [2.67, 6.77, 9.98], [2.18, 10.43, 9.98], [4.86, 6.86, 9.98], [2.7, 9.57, 11.62], [0.01, 7.72, 11.62], [4.57, 9.41, 11.62], [1.89, 7.87, 11.62], [0.0, 10.51, 13.26], [2.69, 6.78, 13.26], [2.19, 10.43, 13.26], [4.87, 6.86, 13.26], [2.7, 9.57, 14.9], [0.01, 7.72, 14.9], [4.57, 9.41, 14.9], [1.89, 7.87, 14.9], [0.0, 10.51, 16.55], [2.69, 6.78, 16.55], [2.19, 10.43, 16.55], [4.87, 6.86, 16.55], [2.7, 9.57, 18.19], [0.01, 7.72, 18.19], [4.57, 9.41, 18.19], [1.89, 7.87, 18.19], [0.0, 10.51, 19.84], [2.69, 6.78, 19.84], [2.19, 10.43, 19.84], [4.87, 6.86, 19.84], [2.68, 9.57, 21.44], [0.01, 7.7, 21.48], [4.56, 9.4, 21.48], [1.89, 7.86, 21.51], [5.29, 10.43, 23.2], [2.68, 6.83, 23.24], [2.1, 10.52, 22.99], [4.87, 6.82, 23.12], [2.61, 9.67, 24.53], [5.32, 7.75, 24.71], [4.38, 9.32, 24.81], [1.78, 8.01, 24.84], [5.21, 2.93, 43.43], [1.19, 0.04, 43.64], [2.19, 10.85, 43.64], [0.19, 0.76, 43.62], [3.87, 0.04, 42.08], [2.52, 2.93, 41.88], [3.6, 2.35, 41.88], [4.12, 9.26, 41.86], [5.2, 2.93, 40.17], [1.17, 0.05, 40.21], [2.3, 11.09, 40.22], [0.04, 0.53, 40.21], [3.85, 0.05, 38.49], [2.51, 2.93, 38.49], [3.67, 2.52, 38.49], [4.03, 9.1, 38.48], [5.19, 2.93, 36.75], [1.17, 0.05, 36.75], [2.33, 11.16, 36.75], [5.38, 0.46, 36.74], [3.85, 0.05, 35.01], [2.51, 2.93, 35.01], [3.67, 2.52, 35.01], [4.03, 9.1, 35.01], [5.19, 2.93, 33.27], [1.17, 0.05, 33.27], [2.33, 11.16, 33.27], [5.38, 0.46, 33.27], [3.85, 0.05, 31.53], [2.51, 2.93, 31.53], [3.67, 2.52, 31.53], [4.03, 9.1, 31.53], [5.18, 2.83, 29.87], [1.19, 0.06, 29.75], [2.36, 11.17, 29.7], [0.03, 0.47, 29.79], [3.74, 0.01, 27.72], [2.51, 2.91, 28.19], [3.62, 2.42, 28.12], [4.18, 9.2, 28.21], [5.32, 3.26, 26.71], [0.99, 11.46, 26.17], [2.03, 10.8, 26.13], [5.33, 0.63, 26.16], [2.53, 8.69, 43.43], [3.87, 5.81, 43.64], [4.87, 5.09, 43.64], [2.87, 6.52, 43.62], [1.18, 5.81, 42.08], [5.2, 8.69, 41.88], [0.92, 8.11, 41.88], [1.44, 3.5, 41.86], [2.51, 8.69, 40.17], [3.86, 5.81, 40.21], [4.99, 5.33, 40.22], [2.72, 6.29, 40.21], [1.17, 5.81, 38.49], [5.19, 8.69, 38.49], [0.99, 8.28, 38.49], [1.35, 3.34, 38.48], [2.51, 8.69, 36.75], [3.85, 5.81, 36.75], [5.01, 5.4, 36.75], [2.69, 6.22, 36.74], [1.17, 5.81, 35.01], [5.19, 8.69, 35.01], [0.99, 8.28, 35.01], [1.35, 3.34, 35.01], [2.51, 8.69, 33.27], [3.85, 5.81, 33.27], [5.01, 5.4, 33.27], [2.69, 6.22, 33.27], [1.17, 5.81, 31.53], [5.19, 8.69, 31.53], [0.99, 8.28, 31.53], [1.35, 3.34, 31.53], [2.53, 8.78, 29.87], [3.85, 5.81, 29.74], [5.0, 5.35, 29.73], [2.71, 6.26, 29.74], [1.14, 5.84, 27.98], [5.3, 8.7, 28.21], [1.04, 8.18, 28.23], [1.38, 3.41, 28.31], [2.84, 8.28, 26.71], [3.71, 5.79, 26.2], [4.73, 6.48, 26.22], [2.67, 5.12, 26.19]], "largest_force_eV_per_A": 0.023}, "run_times": ["structure search with the learned potential PET-MAD and D3 (184 atoms): 721 s on 16 vCPUs (AMD EPYC).", "r²SCAN+rVV10 potentials and edges of a bulk crystal in our DFT code, 2 runs (4 to 8 atoms): 4 to 5 s each on 16 vCPUs (AMD EPYC).", "HSE06 band edges of a bulk crystal in our DFT code, 2 runs (4 to 8 atoms): 6 to 9 s each on 16 vCPUs (AMD EPYC).", "r²SCAN+rVV10 relaxation of a slab in our DFT code, 5 runs (88 to 184 atoms): 71 to 739 s each on 16 vCPUs (AMD EPYC).", "r²SCAN+rVV10 single point of a slab in our DFT code, 5 runs (88 to 184 atoms): 33 to 158 s each on 16 vCPUs (AMD EPYC, Intel Xeon)."]}